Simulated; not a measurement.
{"series": "Ordered monolayers: Si–H* + R–CH=CH₂ → Si–CH₂CH₂R*; Si(110), with one H on each top Si atom; 3.19 molecules per nm²", "what_changes": "the tail", "about": "These values are gathered from the members' own records, and the series may have further members that aren't given here. A pair of members is compared in the methods that have both. The methods disagree on it if two put it in opposite orders, each by more than any stated margin, and it's otherwise too close to tell if one is within that margin. Signs are counted likewise. A percentage is null where the mean size is within the margin. Agreement between methods doesn't show that they're right.", "quantities": [{"quantity": "the energy of the equation, per molecule, in eV", "methods_and_checks": ["Plane-wave PAW DFT in VASP 6.6.1, at 0 K with no vibrations. rev-vdW-DF2 relaxed the structures, and r²SCAN+rVV10, optB88-vdW and BEEF-vdW are single points on those. These calculations missed our marks against measured monolayers, as their changes of work function are off by 69 to 87%, mostly too negative, and their energies are unchecked. A second, harder search of 55 random layers found a packing over 0.1 eV lower for 3 of them, by up to 0.3 eV (16%). It moved their changes of work function, which depend strongly on the packing, by about 0.14 eV (12%) on average, and by up to 1.6 eV."], "members": [{"member": "R = butyl", "rev-vdW-DF2": -1.59, "r²SCAN+rVV10": -1.66, "optB88-vdW": -1.71, "BEEF-vdW": -1.32}, {"member": "R = phenyl", "rev-vdW-DF2": -1.56, "r²SCAN+rVV10": -1.64, "optB88-vdW": -1.68, "BEEF-vdW": -1.31}, {"member": "R = octyl", "rev-vdW-DF2": -1.93, "r²SCAN+rVV10": -1.99, "optB88-vdW": -2.18, "BEEF-vdW": -1.61}, {"member": "R = 1H,1H,2H,2H-perfluorodecyl", "rev-vdW-DF2": -2.06, "r²SCAN+rVV10": -2.28, "optB88-vdW": -2.53, "BEEF-vdW": -2.01}, {"member": "R = dodecyl", "rev-vdW-DF2": -2.26, "r²SCAN+rVV10": -2.32, "optB88-vdW": -2.65, "BEEF-vdW": -1.86}, {"member": "R = octadecyl", "rev-vdW-DF2": -2.84, "r²SCAN+rVV10": -2.89, "optB88-vdW": -3.44, "BEEF-vdW": -2.36}], "agreement": {"margin": 0.1, "all methods": {"on_each_member's_sign": {"agree": 6, "disagree": 0}, "on_each_pair's_order": {"agree": 13, "disagree": 1, "too_close_to_tell": 1}}, "r²SCAN+rVV10 against rev-vdW-DF2": {"on_each_member's_sign": {"agree": 6, "disagree": 0}, "on_each_pair's_order": {"agree": 13, "disagree": 0, "too_close_to_tell": 2}, "mean_difference": -0.09, "mean_absolute_difference_as_percent_of_the_mean_size": 4.4, "mean_absolute_difference_in_changes_between_members_as_percent_of_their_mean_size": 10.8}, "optB88-vdW against rev-vdW-DF2": {"on_each_member's_sign": {"agree": 6, "disagree": 0}, "on_each_pair's_order": {"agree": 14, "disagree": 0, "too_close_to_tell": 1}, "mean_difference": -0.325, "mean_absolute_difference_as_percent_of_the_mean_size": 15.9, "mean_absolute_difference_in_changes_between_members_as_percent_of_their_mean_size": 42.0}, "BEEF-vdW against rev-vdW-DF2": {"on_each_member's_sign": {"agree": 6, "disagree": 0}, "on_each_pair's_order": {"agree": 13, "disagree": 1, "too_close_to_tell": 1}, "mean_difference": 0.295, "mean_absolute_difference_as_percent_of_the_mean_size": 14.5, "mean_absolute_difference_in_changes_between_members_as_percent_of_their_mean_size": 31.0}}}, {"quantity": "the change of work function, in eV", "methods_and_checks": ["Plane-wave PAW DFT in VASP 6.6.1, at 0 K with no vibrations. rev-vdW-DF2 relaxed the structures, and r²SCAN+rVV10, optB88-vdW and BEEF-vdW are single points on those. These calculations missed our marks against measured monolayers, as their changes of work function are off by 69 to 87%, mostly too negative, and their energies are unchecked. A second, harder search of 55 random layers found a packing over 0.1 eV lower for 3 of them, by up to 0.3 eV (16%). It moved their changes of work function, which depend strongly on the packing, by about 0.14 eV (12%) on average, and by up to 1.6 eV."], "members": [{"member": "R = butyl", "rev-vdW-DF2": -0.55, "r²SCAN+rVV10": -0.55, "optB88-vdW": -0.55, "BEEF-vdW": -0.54}, {"member": "R = phenyl", "rev-vdW-DF2": -0.27, "r²SCAN+rVV10": -0.27, "optB88-vdW": -0.27, "BEEF-vdW": -0.26}, {"member": "R = octyl", "rev-vdW-DF2": -0.54, "r²SCAN+rVV10": -0.54, "optB88-vdW": -0.54, "BEEF-vdW": -0.53}, {"member": "R = 1H,1H,2H,2H-perfluorodecyl", "rev-vdW-DF2": 0.61, "r²SCAN+rVV10": 0.62, "optB88-vdW": 0.61, "BEEF-vdW": 0.62}, {"member": "R = dodecyl", "rev-vdW-DF2": -0.53, "r²SCAN+rVV10": -0.54, "optB88-vdW": -0.53, "BEEF-vdW": -0.52}, {"member": "R = octadecyl", "rev-vdW-DF2": -0.54, "r²SCAN+rVV10": -0.55, "optB88-vdW": -0.54, "BEEF-vdW": -0.53}], "agreement": {"margin": 0.3, "all methods": {"on_each_member's_sign": {"agree": 5, "disagree": 0, "too_close_to_tell": 1}, "on_each_pair's_order": {"agree": 5, "disagree": 0, "too_close_to_tell": 10}}, "r²SCAN+rVV10 against rev-vdW-DF2": {"on_each_member's_sign": {"agree": 5, "disagree": 0, "too_close_to_tell": 1}, "on_each_pair's_order": {"agree": 5, "disagree": 0, "too_close_to_tell": 10}, "mean_difference": -0.00167, "mean_absolute_difference_as_percent_of_the_mean_size": 1.0, "mean_absolute_difference_in_changes_between_members_as_percent_of_their_mean_size": 2.0}, "optB88-vdW against rev-vdW-DF2": {"on_each_member's_sign": {"agree": 5, "disagree": 0, "too_close_to_tell": 1}, "on_each_pair's_order": {"agree": 5, "disagree": 0, "too_close_to_tell": 10}, "mean_difference": 0.0, "mean_absolute_difference_as_percent_of_the_mean_size": 0.0, "mean_absolute_difference_in_changes_between_members_as_percent_of_their_mean_size": 0.0}, "BEEF-vdW against rev-vdW-DF2": {"on_each_member's_sign": {"agree": 5, "disagree": 0, "too_close_to_tell": 1}, "on_each_pair's_order": {"agree": 5, "disagree": 0, "too_close_to_tell": 10}, "mean_difference": 0.01, "mean_absolute_difference_as_percent_of_the_mean_size": 2.0, "mean_absolute_difference_in_changes_between_members_as_percent_of_their_mean_size": 0.0}}}]}